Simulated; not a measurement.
{"series": "Ni at the grain boundaries of Rh (fcc)", "what_changes": "the boundary", "about": "These values are gathered from the members' own records, and the series may have further members that aren't given here. A pair of members is compared in the methods that have both. The methods disagree on it if two put it in opposite orders, each by more than any stated margin, and it's otherwise too close to tell if one is within that margin. Signs are counted likewise. A percentage is null where the mean size is within the margin. Agreement between methods doesn't show that they're right.", "quantities": [{"quantity": "segregation energy, in eV: the guest's lowest form at the boundary less its lowest in the bulk, so negative where it's bound", "methods_and_checks": ["r²SCAN relaxations, from a learned potential's search, with the other methods as single points on those structures, scaled to their own lattices. They're at 0 K, with one guest in a small periodic cell. In our tests on 14 cases in metals, twice the area moved the lowest segregation energy by 0.04 eV on average (6% of the mean size, and at most 0.20 eV), and the change in the work of separation by 0.05 eV on average (5% of the mean size, and at most 0.39 eV). Harder searches on other potentials found a form over 0.05 eV lower, in the bulk or at the boundary, in none of 40 random cases, and on the faces in 1 of 40. This sort missed its lab check, of segregation energies in metals. Differences between guests' enthalpies in one metal were off by 0.43 eV, or 139% of their measured size. The median of three of our higher-energy boundaries stood for a polycrystal. Ours is the lowest site's energy at 0 K, while a measurement is made hot, and averages over many sites."], "members": [{"member": "Σ3 (111)[1-10] symmetric tilt boundary", "r²SCAN": -0.05, "PBEsol": -0.03, "RPBE": -0.03}, {"member": "Σ11 (113)[1-10] symmetric tilt boundary", "r²SCAN": -0.08, "PBEsol": -0.1, "RPBE": -0.08}, {"member": "Σ3 (112)[1-10] symmetric tilt boundary", "r²SCAN": -0.13, "PBEsol": -0.18, "RPBE": -0.14}, {"member": "Σ9 (221)[1-10] symmetric tilt boundary", "note": "In PBEsol, at the boundary, there's no value. Another form or spin state lies over 0.05 eV below r²SCAN's lowest there, in that method.", "r²SCAN": -0.1, "RPBE": -0.1}, {"member": "Σ5 (001) twist boundary", "r²SCAN": -0.15, "PBEsol": -0.18, "RPBE": -0.15}, {"member": "Σ9 (114)[1-10] symmetric tilt boundary", "r²SCAN": -0.21, "PBEsol": -0.26, "RPBE": -0.21}, {"member": "Σ7 (321)[-111] symmetric tilt boundary", "r²SCAN": -0.23, "PBEsol": -0.33, "RPBE": -0.24}, {"member": "Σ5 (210)[001] symmetric tilt boundary", "r²SCAN": -0.19, "PBEsol": -0.25, "RPBE": -0.19}, {"member": "Σ5 (310)[001] symmetric tilt boundary", "r²SCAN": -0.16, "PBEsol": -0.22, "RPBE": -0.17}], "agreement": {"margin": 0.05, "all methods": {"on_each_member's_sign": {"agree": 8, "disagree": 0, "too_close_to_tell": 1}, "on_each_pair's_order": {"agree": 20, "disagree": 0, "too_close_to_tell": 16}}, "RPBE against r²SCAN": {"on_each_member's_sign": {"agree": 8, "disagree": 0, "too_close_to_tell": 1}, "on_each_pair's_order": {"agree": 20, "disagree": 0, "too_close_to_tell": 16}, "mean_difference": -0.00111, "mean_absolute_difference_as_percent_of_the_mean_size": 3.8, "mean_absolute_difference_in_changes_between_members_as_percent_of_their_mean_size": 12.9}, "PBEsol against r²SCAN": {"on_each_member's_sign": {"agree": 7, "disagree": 0, "too_close_to_tell": 1}, "on_each_pair's_order": {"agree": 17, "disagree": 0, "too_close_to_tell": 11}, "mean_difference": -0.0437, "mean_absolute_difference_as_percent_of_the_mean_size": 32.5, "mean_absolute_difference_in_changes_between_members_as_percent_of_their_mean_size": 53.8}}}, {"quantity": "change in the ideal work of separation, in eV for each guest, when the boundary is parted into two free faces, with the guest in its lowest form on or just under either face", "methods_and_checks": ["r²SCAN relaxations, from a learned potential's search, with the other methods as single points on those structures, scaled to their own lattices. They're at 0 K, with one guest in a small periodic cell. In our tests on 14 cases in metals, twice the area moved the lowest segregation energy by 0.04 eV on average (6% of the mean size, and at most 0.20 eV), and the change in the work of separation by 0.05 eV on average (5% of the mean size, and at most 0.39 eV). Harder searches on other potentials found a form over 0.05 eV lower, in the bulk or at the boundary, in none of 40 random cases, and on the faces in 1 of 40. This sort passed its lab check, of the sign of a guest's effect on cohesion in metals. Most of those measurements are loose, and the size of the change is unchecked."], "members": [{"member": "Σ3 (111)[1-10] symmetric tilt boundary", "note": "In r²SCAN, on the faces, the cell without the guest is magnetic, which may be an artefact.", "r²SCAN": -0.18, "PBEsol": -0.04, "RPBE": -0.07}, {"member": "Σ11 (113)[1-10] symmetric tilt boundary", "r²SCAN": -0.19, "PBEsol": -0.22, "RPBE": -0.16}, {"member": "Σ3 (112)[1-10] symmetric tilt boundary", "r²SCAN": -0.17, "PBEsol": -0.14, "RPBE": -0.11}, {"member": "Σ9 (221)[1-10] symmetric tilt boundary", "note": "In PBEsol, at the boundary, there's no value. Another form or spin state lies over 0.05 eV below r²SCAN's lowest there, in that method. In r²SCAN, on the faces, the cell without the guest is magnetic, which may be an artefact.", "r²SCAN": -0.23, "RPBE": -0.14}, {"member": "Σ5 (001) twist boundary", "r²SCAN": -0.02, "PBEsol": -0.07, "RPBE": -0.05}, {"member": "Σ9 (114)[1-10] symmetric tilt boundary", "note": "In r²SCAN, on the faces, the cell without the guest is magnetic, which may be an artefact. So its faces are metastable, and the value of a guest that disturbs them is unsure by up to about 0.5 eV.", "r²SCAN": -0.13, "PBEsol": -0.05, "RPBE": -0.05}, {"member": "Σ7 (321)[-111] symmetric tilt boundary", "note": "In r²SCAN, on the faces, the cell without the guest is magnetic, which may be an artefact.", "r²SCAN": -0.19, "PBEsol": -0.16, "RPBE": -0.14}, {"member": "Σ5 (210)[001] symmetric tilt boundary", "note": "In r²SCAN, on the faces, the cell without the guest is magnetic, which may be an artefact.", "r²SCAN": -0.22, "PBEsol": -0.18, "RPBE": -0.15}, {"member": "Σ5 (310)[001] symmetric tilt boundary", "r²SCAN": -0.25, "PBEsol": -0.21, "RPBE": -0.17}], "agreement": {"margin": 0.05, "all methods": {"on_each_member's_sign": {"agree": 6, "disagree": 0, "too_close_to_tell": 3}, "on_each_pair's_order": {"agree": 13, "disagree": 0, "too_close_to_tell": 23}}, "RPBE against r²SCAN": {"on_each_member's_sign": {"agree": 7, "disagree": 0, "too_close_to_tell": 2}, "on_each_pair's_order": {"agree": 13, "disagree": 0, "too_close_to_tell": 23}, "mean_difference": 0.06, "mean_absolute_difference_as_percent_of_the_mean_size": 38.0, "mean_absolute_difference_in_changes_between_members_as_percent_of_their_mean_size": 61.7}, "PBEsol against r²SCAN": {"on_each_member's_sign": {"agree": 5, "disagree": 0, "too_close_to_tell": 3}, "on_each_pair's_order": {"agree": 11, "disagree": 0, "too_close_to_tell": 17}, "mean_difference": 0.035, "mean_absolute_difference_as_percent_of_the_mean_size": 32.6, "mean_absolute_difference_in_changes_between_members_as_percent_of_their_mean_size": 90.1}}}]}